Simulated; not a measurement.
{"series": "Thermal ALD from CoCp(CO)2 and SiCl4 and then H2", "what_changes": "the film or its face", "about": "These values are gathered from the members' own records, and the series may have further members that aren't given here. A pair of members is compared in the methods that have both. The methods disagree on it if two put it in opposite orders, each by more than any stated margin, and it's otherwise too close to tell if one is within that margin. Signs are counted likewise. A percentage is null where the mean size is within the margin. Agreement between methods doesn't show that they're right.", "quantities": [{"quantity": "the lowest temperature at which the precursor by itself goes on depositing its metal, or a carbide, nitride, oxide or phosphide of it, in K", "methods_and_checks": ["Our own mean-field simulations of thermal ALD on one face of the film, every 25 °C from 50 to 650 °C, with rate constants from plane-wave DFT: rev-vdW-DF2's structures and vibrations, and each functional's single points. Doses are 10 Pa of the precursor for 2 s and 100 Pa of each co-reactant for 10 s. optB88-vdW is close kin to rev-vdW-DF2, and RPBE has no dispersion, which can give a molecule a false barrier to landing. The model has only the film's own surface and buries free carbon only where a quantity says so, so it can miss the decomposition that ends a real window. It assumes that by-products never return, so that an uphill cycle can run, that a dose of Si or B limits itself, and that just one layer of a compound film can react in a cycle, and mixes freely. It also assumes that H and a co-reactant's own species don't crowd the precursor's, though in DFT's layers they do. Many windows rest on that, so a note gives rev-vdW-DF2's value with shared crowding where it differs. Each cycle has its own list of steps, whose choice can change a carbon-bearing precursor's growth hundreds of times, and decide whether there is any. A full layer can jam, since a step's products need their whole size in it, which can give a false lack of growth. Growth can be very sensitive to those sizes: making one residue 7% smaller cut one cycle's a hundredfold, and giving fragments that differ only in H their own sizes, in place of one, moved some onsets by over 200 K, in several functionals alike. Growth counts as the film's where it's near its composition, the precursor doesn't go on depositing with its residues, and no one foreign solid stays favoured, with over one atom a nm² of its foreign elements on the face, through all the doses (in unlimited growth, the precursor's) of the last cycle, or of most of the last ones where they swing. One usually is after some dose, so a real film may be impure. Growth doesn't count as self-limited where a longer dose of the precursor, or of a co-reactant with Al or Zn, was found to raise the deposit steeply, to several layers. All four functionals put every checked deposition from a halide, a carbonyl or RuO4 too far uphill, by about half of its enthalpy's mean size, so a lack of growth, or etching, may be false even where they agree. This model missed our pass mark against published processes (70% of each outcome right, and temperatures within 50 K, better than guessing their median and 75% in order). So did an earlier version, whose cases guided its changes. It ran at its own doses, on flat faces, and is fitted to no case, but wasn't built blind to any. Growth counted, self-limited or not, at any temperature that the paper tried, unless one foreign solid stayed favoured. The figures are rev-vdW-DF2's. Its new cases are too few for a pass. Of 6 processes that grew the metal, it grew it in 3, but all of those are just old cases with one more dose. In 6 that grew an oxide or a nitride, it grew no metal, but nothing else either. For 7 precursors, its temperatures of decomposition were a mean 219 K from the published ones (42% of the absolute temperature; +162 K with its sign), or 120 K (23%; +40 K) if their carbon can become graphite, against 85 K for guessing their median. Many of the published ones are only upper bounds, and one is disputed. On the old cases, which are no test of the changes, it grew the metal in 19 of the 24 that did (RPBE in 4, and rev-vdW-DF2 in 2 if every adsorbate crowds every other), and wrongly in 3 of the 11 that didn't. It was off by 78 K (16%; +58 K) in 18 lowest reported temperatures of growth, against 47 K for guessing, and by 267 K (50%; +255 K) in 8 of decomposition, or 126 K (24%; +37 K) with graphite, against 86 K. Temperatures outside 50 to 650 °C count as those ends, and without graphite 9 of the 15 precursors didn't decompose below 650 °C. Most of the processes that grew the metal burn the ligands of Ru, Rh or Ir, and none confirms the model's growth from a chloride, or of a silicide or an aluminide. The model also missed our pass mark on published processes for Co, Cu, Ni, Pt, W and four nitrides, with no silicide or aluminide among them. They were listed beforehand, but the model was then changed after runs on closely related cycles, and a few weren't calculated. In rev-vdW-DF2 it grew the metal in 13 of 15 that did (7 if every adsorbate crowds every other, and 4 in RPBE), though two of those were only a Cu precursor's own decomposition. The count stayed at 13 until more of nitrogen's steps were added, which made it 14, but that came after these results had been seen, so the gain is no test. It grew the metal in just 2 of 12 more that had been set aside as poorer tests. It grew a conducting nitride in 2 of 10 that did, and only from 450 °C. Of 28 that gave an oxide, another nitride or nothing, it wrongly grew the conductor in 11 (4 with that crowding), and nothing in 14. With O₂ or O₃ as the only co-reactant, all 12 processes of Co, Cu, Ni and W really gave oxides, but it gave the metal in 7. It was off by a mean 122 K (23% of the absolute temperature; +89 K with its sign) in 11 lowest reported temperatures of growth, most of all on the nitrides, against 79 K for guessing their median. In 11 temperatures of decomposition, many only bounds and none on Cu or Ni, it was off by 264 K (51%; +264 K), or 135 K (26%; +84 K) with graphite, against 66 K. Those figures count as 650 °C the 2 that didn't grow below that, and the 7 that didn't decompose (1 with graphite)."], "members": [{"member": "CoSi(100)", "note": "No temperature can be given in r²SCAN+rVV10 and RPBE. With shared crowding, 748 K. Any metal from the precursor by itself grows at this compound face's rates, though it would soon cover the face, so such growth may be false. The precursor's carbon has no sink in the model's main runs, so any that stays shuts the face, and limits the growth by assumption. A lack of deposition by the precursor alone, or a window's upper end, is therefore no sign that it's stable. In the other limit, if its carbon can also become graphite with no barrier, which may be too easy, the precursor alone first goes on depositing at 425 °C in rev-vdW-DF2. Only bare C atoms and chains become graphite, so any other fragments can jam the face, and delay that by over 100 K.", "rev-vdW-DF2": 848.0, "optB88-vdW": 748.0}, {"member": "CoSi₂(110)", "note": "No temperature can be given in rev-vdW-DF2, r²SCAN+rVV10, optB88-vdW and RPBE. As the precursor lands, a ligand already lets go of much of its hold on the metal, so its binding includes that, and its first barriers aren't those of the whole molecule. Whether a search finds such a form is partly chance, and can make similar precursors' binding differ by over 2 eV. The precursor's carbon has no sink in the model's main runs, so any that stays shuts the face, and limits the growth by assumption. A lack of deposition by the precursor alone, or a window's upper end, is therefore no sign that it's stable. In the other limit, if its carbon can also become graphite with no barrier, which may be too easy, the precursor alone first goes on depositing at 450 °C in rev-vdW-DF2. Only bare C atoms and chains become graphite, so any other fragments can jam the face, and delay that by over 100 K."}, {"member": "CoSi₂(111)", "note": "No temperature can be given in RPBE. With shared crowding, 723 K. Any metal from the precursor by itself grows at this compound face's rates, though it would soon cover the face, so such growth may be false. The precursor's carbon has no sink in the model's main runs, so any that stays shuts the face, and limits the growth by assumption. A lack of deposition by the precursor alone, or a window's upper end, is therefore no sign that it's stable. In the other limit, if its carbon can also become graphite with no barrier, which may be too easy, the precursor alone first goes on depositing at 375 °C in rev-vdW-DF2. Only bare C atoms and chains become graphite, so any other fragments can jam the face, and delay that by over 100 K.", "rev-vdW-DF2": 823.0, "r²SCAN+rVV10": 798.0, "optB88-vdW": 848.0}], "agreement": {"margin": 25.0, "all methods": {"on_each_member's_sign": {"agree": 2, "disagree": 0}, "on_each_pair's_order": {"agree": 0, "disagree": 0, "too_close_to_tell": 1}}, "optB88-vdW against rev-vdW-DF2": {"on_each_member's_sign": {"agree": 2, "disagree": 0}, "on_each_pair's_order": {"agree": 0, "disagree": 0, "too_close_to_tell": 1}, "mean_difference": -37.5, "mean_absolute_difference_as_percent_of_the_mean_size": 7.5, "mean_absolute_difference_in_changes_between_members_as_percent_of_their_mean_size": null}}}, {"quantity": "the lowest temperature at which one dose of the precursor by itself leaves a C atom a nm² in broken ligands, in K", "methods_and_checks": ["Our own mean-field simulations of thermal ALD on one face of the film, every 25 °C from 50 to 650 °C, with rate constants from plane-wave DFT: rev-vdW-DF2's structures and vibrations, and each functional's single points. Doses are 10 Pa of the precursor for 2 s and 100 Pa of each co-reactant for 10 s. optB88-vdW is close kin to rev-vdW-DF2, and RPBE has no dispersion, which can give a molecule a false barrier to landing. The model has only the film's own surface and buries free carbon only where a quantity says so, so it can miss the decomposition that ends a real window. It assumes that by-products never return, so that an uphill cycle can run, that a dose of Si or B limits itself, and that just one layer of a compound film can react in a cycle, and mixes freely. It also assumes that H and a co-reactant's own species don't crowd the precursor's, though in DFT's layers they do. Many windows rest on that, so a note gives rev-vdW-DF2's value with shared crowding where it differs. Each cycle has its own list of steps, whose choice can change a carbon-bearing precursor's growth hundreds of times, and decide whether there is any. A full layer can jam, since a step's products need their whole size in it, which can give a false lack of growth. Growth can be very sensitive to those sizes: making one residue 7% smaller cut one cycle's a hundredfold, and giving fragments that differ only in H their own sizes, in place of one, moved some onsets by over 200 K, in several functionals alike. Growth counts as the film's where it's near its composition, the precursor doesn't go on depositing with its residues, and no one foreign solid stays favoured, with over one atom a nm² of its foreign elements on the face, through all the doses (in unlimited growth, the precursor's) of the last cycle, or of most of the last ones where they swing. One usually is after some dose, so a real film may be impure. Growth doesn't count as self-limited where a longer dose of the precursor, or of a co-reactant with Al or Zn, was found to raise the deposit steeply, to several layers. All four functionals put every checked deposition from a halide, a carbonyl or RuO4 too far uphill, by about half of its enthalpy's mean size, so a lack of growth, or etching, may be false even where they agree. This model missed our pass mark against published processes (70% of each outcome right, and temperatures within 50 K, better than guessing their median and 75% in order). So did an earlier version, whose cases guided its changes. It ran at its own doses, on flat faces, and is fitted to no case, but wasn't built blind to any. Growth counted, self-limited or not, at any temperature that the paper tried, unless one foreign solid stayed favoured. The figures are rev-vdW-DF2's. Its new cases are too few for a pass. Of 6 processes that grew the metal, it grew it in 3, but all of those are just old cases with one more dose. In 6 that grew an oxide or a nitride, it grew no metal, but nothing else either. For 7 precursors, its temperatures of decomposition were a mean 219 K from the published ones (42% of the absolute temperature; +162 K with its sign), or 120 K (23%; +40 K) if their carbon can become graphite, against 85 K for guessing their median. Many of the published ones are only upper bounds, and one is disputed. On the old cases, which are no test of the changes, it grew the metal in 19 of the 24 that did (RPBE in 4, and rev-vdW-DF2 in 2 if every adsorbate crowds every other), and wrongly in 3 of the 11 that didn't. It was off by 78 K (16%; +58 K) in 18 lowest reported temperatures of growth, against 47 K for guessing, and by 267 K (50%; +255 K) in 8 of decomposition, or 126 K (24%; +37 K) with graphite, against 86 K. Temperatures outside 50 to 650 °C count as those ends, and without graphite 9 of the 15 precursors didn't decompose below 650 °C. Most of the processes that grew the metal burn the ligands of Ru, Rh or Ir, and none confirms the model's growth from a chloride, or of a silicide or an aluminide. The model also missed our pass mark on published processes for Co, Cu, Ni, Pt, W and four nitrides, with no silicide or aluminide among them. They were listed beforehand, but the model was then changed after runs on closely related cycles, and a few weren't calculated. In rev-vdW-DF2 it grew the metal in 13 of 15 that did (7 if every adsorbate crowds every other, and 4 in RPBE), though two of those were only a Cu precursor's own decomposition. The count stayed at 13 until more of nitrogen's steps were added, which made it 14, but that came after these results had been seen, so the gain is no test. It grew the metal in just 2 of 12 more that had been set aside as poorer tests. It grew a conducting nitride in 2 of 10 that did, and only from 450 °C. Of 28 that gave an oxide, another nitride or nothing, it wrongly grew the conductor in 11 (4 with that crowding), and nothing in 14. With O₂ or O₃ as the only co-reactant, all 12 processes of Co, Cu, Ni and W really gave oxides, but it gave the metal in 7. It was off by a mean 122 K (23% of the absolute temperature; +89 K with its sign) in 11 lowest reported temperatures of growth, most of all on the nitrides, against 79 K for guessing their median. In 11 temperatures of decomposition, many only bounds and none on Cu or Ni, it was off by 264 K (51%; +264 K), or 135 K (26%; +84 K) with graphite, against 66 K. Those figures count as 650 °C the 2 that didn't grow below that, and the 7 that didn't decompose (1 with graphite)."], "members": [{"member": "CoSi(100)", "note": "Perhaps lower in rev-vdW-DF2, r²SCAN+rVV10, optB88-vdW and RPBE. Any metal from the precursor by itself grows at this compound face's rates, though it would soon cover the face, so such growth may be false. The precursor's carbon has no sink in the model's main runs, so any that stays shuts the face, and limits the growth by assumption. A lack of deposition by the precursor alone, or a window's upper end, is therefore no sign that it's stable. In the other limit, if its carbon can also become graphite with no barrier, which may be too easy, the precursor alone first goes on depositing at 425 °C in rev-vdW-DF2. Only bare C atoms and chains become graphite, so any other fragments can jam the face, and delay that by over 100 K.", "rev-vdW-DF2": 323.0, "r²SCAN+rVV10": 323.0, "optB88-vdW": 323.0, "RPBE": 323.0}, {"member": "CoSi₂(110)", "note": "Perhaps lower in rev-vdW-DF2, r²SCAN+rVV10, optB88-vdW and RPBE. As the precursor lands, a ligand already lets go of much of its hold on the metal, so its binding includes that, and its first barriers aren't those of the whole molecule. Whether a search finds such a form is partly chance, and can make similar precursors' binding differ by over 2 eV. The precursor's carbon has no sink in the model's main runs, so any that stays shuts the face, and limits the growth by assumption. A lack of deposition by the precursor alone, or a window's upper end, is therefore no sign that it's stable. In the other limit, if its carbon can also become graphite with no barrier, which may be too easy, the precursor alone first goes on depositing at 450 °C in rev-vdW-DF2. Only bare C atoms and chains become graphite, so any other fragments can jam the face, and delay that by over 100 K.", "rev-vdW-DF2": 323.0, "r²SCAN+rVV10": 323.0, "optB88-vdW": 323.0, "RPBE": 323.0}, {"member": "CoSi₂(111)", "note": "None up to 923 K in RPBE. Perhaps lower in rev-vdW-DF2, r²SCAN+rVV10 and optB88-vdW. Any metal from the precursor by itself grows at this compound face's rates, though it would soon cover the face, so such growth may be false. The precursor's carbon has no sink in the model's main runs, so any that stays shuts the face, and limits the growth by assumption. A lack of deposition by the precursor alone, or a window's upper end, is therefore no sign that it's stable. In the other limit, if its carbon can also become graphite with no barrier, which may be too easy, the precursor alone first goes on depositing at 375 °C in rev-vdW-DF2. Only bare C atoms and chains become graphite, so any other fragments can jam the face, and delay that by over 100 K.", "rev-vdW-DF2": 323.0, "r²SCAN+rVV10": 323.0, "optB88-vdW": 323.0}], "agreement": {"margin": 25.0, "all methods but RPBE": {"on_each_member's_sign": {"agree": 3, "disagree": 0}, "on_each_pair's_order": {"agree": 0, "disagree": 0, "too_close_to_tell": 3}}, "all methods": {"on_each_member's_sign": {"agree": 3, "disagree": 0}, "on_each_pair's_order": {"agree": 0, "disagree": 0, "too_close_to_tell": 3}}, "r²SCAN+rVV10 against rev-vdW-DF2": {"on_each_member's_sign": {"agree": 3, "disagree": 0}, "on_each_pair's_order": {"agree": 0, "disagree": 0, "too_close_to_tell": 3}, "mean_difference": 0.0, "mean_absolute_difference_as_percent_of_the_mean_size": 0.0, "mean_absolute_difference_in_changes_between_members_as_percent_of_their_mean_size": null}, "optB88-vdW against rev-vdW-DF2": {"on_each_member's_sign": {"agree": 3, "disagree": 0}, "on_each_pair's_order": {"agree": 0, "disagree": 0, "too_close_to_tell": 3}, "mean_difference": 0.0, "mean_absolute_difference_as_percent_of_the_mean_size": 0.0, "mean_absolute_difference_in_changes_between_members_as_percent_of_their_mean_size": null}, "RPBE against rev-vdW-DF2": {"on_each_member's_sign": {"agree": 2, "disagree": 0}, "on_each_pair's_order": {"agree": 0, "disagree": 0, "too_close_to_tell": 1}, "mean_difference": 0.0, "mean_absolute_difference_as_percent_of_the_mean_size": 0.0, "mean_absolute_difference_in_changes_between_members_as_percent_of_their_mean_size": null}}}, {"quantity": "the lowest temperature at which the precursor by itself goes on depositing if its carbon can also become graphite with no barrier, in K", "methods_and_checks": ["Our own mean-field simulations of thermal ALD on one face of the film, every 25 °C from 50 to 650 °C, with rate constants from plane-wave DFT: rev-vdW-DF2's structures and vibrations, and each functional's single points. Doses are 10 Pa of the precursor for 2 s and 100 Pa of each co-reactant for 10 s. optB88-vdW is close kin to rev-vdW-DF2, and RPBE has no dispersion, which can give a molecule a false barrier to landing. The model has only the film's own surface and buries free carbon only where a quantity says so, so it can miss the decomposition that ends a real window. It assumes that by-products never return, so that an uphill cycle can run, that a dose of Si or B limits itself, and that just one layer of a compound film can react in a cycle, and mixes freely. It also assumes that H and a co-reactant's own species don't crowd the precursor's, though in DFT's layers they do. Many windows rest on that, so a note gives rev-vdW-DF2's value with shared crowding where it differs. Each cycle has its own list of steps, whose choice can change a carbon-bearing precursor's growth hundreds of times, and decide whether there is any. A full layer can jam, since a step's products need their whole size in it, which can give a false lack of growth. Growth can be very sensitive to those sizes: making one residue 7% smaller cut one cycle's a hundredfold, and giving fragments that differ only in H their own sizes, in place of one, moved some onsets by over 200 K, in several functionals alike. Growth counts as the film's where it's near its composition, the precursor doesn't go on depositing with its residues, and no one foreign solid stays favoured, with over one atom a nm² of its foreign elements on the face, through all the doses (in unlimited growth, the precursor's) of the last cycle, or of most of the last ones where they swing. One usually is after some dose, so a real film may be impure. Growth doesn't count as self-limited where a longer dose of the precursor, or of a co-reactant with Al or Zn, was found to raise the deposit steeply, to several layers. All four functionals put every checked deposition from a halide, a carbonyl or RuO4 too far uphill, by about half of its enthalpy's mean size, so a lack of growth, or etching, may be false even where they agree. This model missed our pass mark against published processes (70% of each outcome right, and temperatures within 50 K, better than guessing their median and 75% in order). So did an earlier version, whose cases guided its changes. It ran at its own doses, on flat faces, and is fitted to no case, but wasn't built blind to any. Growth counted, self-limited or not, at any temperature that the paper tried, unless one foreign solid stayed favoured. The figures are rev-vdW-DF2's. Its new cases are too few for a pass. Of 6 processes that grew the metal, it grew it in 3, but all of those are just old cases with one more dose. In 6 that grew an oxide or a nitride, it grew no metal, but nothing else either. For 7 precursors, its temperatures of decomposition were a mean 219 K from the published ones (42% of the absolute temperature; +162 K with its sign), or 120 K (23%; +40 K) if their carbon can become graphite, against 85 K for guessing their median. Many of the published ones are only upper bounds, and one is disputed. On the old cases, which are no test of the changes, it grew the metal in 19 of the 24 that did (RPBE in 4, and rev-vdW-DF2 in 2 if every adsorbate crowds every other), and wrongly in 3 of the 11 that didn't. It was off by 78 K (16%; +58 K) in 18 lowest reported temperatures of growth, against 47 K for guessing, and by 267 K (50%; +255 K) in 8 of decomposition, or 126 K (24%; +37 K) with graphite, against 86 K. Temperatures outside 50 to 650 °C count as those ends, and without graphite 9 of the 15 precursors didn't decompose below 650 °C. Most of the processes that grew the metal burn the ligands of Ru, Rh or Ir, and none confirms the model's growth from a chloride, or of a silicide or an aluminide. The model also missed our pass mark on published processes for Co, Cu, Ni, Pt, W and four nitrides, with no silicide or aluminide among them. They were listed beforehand, but the model was then changed after runs on closely related cycles, and a few weren't calculated. In rev-vdW-DF2 it grew the metal in 13 of 15 that did (7 if every adsorbate crowds every other, and 4 in RPBE), though two of those were only a Cu precursor's own decomposition. The count stayed at 13 until more of nitrogen's steps were added, which made it 14, but that came after these results had been seen, so the gain is no test. It grew the metal in just 2 of 12 more that had been set aside as poorer tests. It grew a conducting nitride in 2 of 10 that did, and only from 450 °C. Of 28 that gave an oxide, another nitride or nothing, it wrongly grew the conductor in 11 (4 with that crowding), and nothing in 14. With O₂ or O₃ as the only co-reactant, all 12 processes of Co, Cu, Ni and W really gave oxides, but it gave the metal in 7. It was off by a mean 122 K (23% of the absolute temperature; +89 K with its sign) in 11 lowest reported temperatures of growth, most of all on the nitrides, against 79 K for guessing their median. In 11 temperatures of decomposition, many only bounds and none on Cu or Ni, it was off by 264 K (51%; +264 K), or 135 K (26%; +84 K) with graphite, against 66 K. Those figures count as 650 °C the 2 that didn't grow below that, and the 7 that didn't decompose (1 with graphite)."], "members": [{"member": "CoSi(100)", "note": "Any metal from the precursor by itself grows at this compound face's rates, though it would soon cover the face, so such growth may be false. The precursor's carbon has no sink in the model's main runs, so any that stays shuts the face, and limits the growth by assumption. A lack of deposition by the precursor alone, or a window's upper end, is therefore no sign that it's stable. In the other limit, if its carbon can also become graphite with no barrier, which may be too easy, the precursor alone first goes on depositing at 425 °C in rev-vdW-DF2. Only bare C atoms and chains become graphite, so any other fragments can jam the face, and delay that by over 100 K.", "rev-vdW-DF2": 698.0, "r²SCAN+rVV10": 723.0, "optB88-vdW": 673.0, "RPBE": 598.0}, {"member": "CoSi₂(110)", "note": "With shared crowding, 748 K. As the precursor lands, a ligand already lets go of much of its hold on the metal, so its binding includes that, and its first barriers aren't those of the whole molecule. Whether a search finds such a form is partly chance, and can make similar precursors' binding differ by over 2 eV. The precursor's carbon has no sink in the model's main runs, so any that stays shuts the face, and limits the growth by assumption. A lack of deposition by the precursor alone, or a window's upper end, is therefore no sign that it's stable. In the other limit, if its carbon can also become graphite with no barrier, which may be too easy, the precursor alone first goes on depositing at 450 °C in rev-vdW-DF2. Only bare C atoms and chains become graphite, so any other fragments can jam the face, and delay that by over 100 K.", "rev-vdW-DF2": 723.0, "r²SCAN+rVV10": 748.0, "optB88-vdW": 748.0, "RPBE": 898.0}, {"member": "CoSi₂(111)", "note": "No temperature can be given in RPBE. With shared crowding, 673 K. Any metal from the precursor by itself grows at this compound face's rates, though it would soon cover the face, so such growth may be false. The precursor's carbon has no sink in the model's main runs, so any that stays shuts the face, and limits the growth by assumption. A lack of deposition by the precursor alone, or a window's upper end, is therefore no sign that it's stable. In the other limit, if its carbon can also become graphite with no barrier, which may be too easy, the precursor alone first goes on depositing at 375 °C in rev-vdW-DF2. Only bare C atoms and chains become graphite, so any other fragments can jam the face, and delay that by over 100 K.", "rev-vdW-DF2": 648.0, "r²SCAN+rVV10": 623.0, "optB88-vdW": 623.0}], "agreement": {"margin": 25.0, "all methods but RPBE": {"on_each_member's_sign": {"agree": 3, "disagree": 0}, "on_each_pair's_order": {"agree": 2, "disagree": 0, "too_close_to_tell": 1}}, "all methods": {"on_each_member's_sign": {"agree": 3, "disagree": 0}, "on_each_pair's_order": {"agree": 2, "disagree": 0, "too_close_to_tell": 1}}, "r²SCAN+rVV10 against rev-vdW-DF2": {"on_each_member's_sign": {"agree": 3, "disagree": 0}, "on_each_pair's_order": {"agree": 2, "disagree": 0, "too_close_to_tell": 1}, "mean_difference": 8.33, "mean_absolute_difference_as_percent_of_the_mean_size": 3.6, "mean_absolute_difference_in_changes_between_members_as_percent_of_their_mean_size": 66.7}, "optB88-vdW against rev-vdW-DF2": {"on_each_member's_sign": {"agree": 3, "disagree": 0}, "on_each_pair's_order": {"agree": 2, "disagree": 0, "too_close_to_tell": 1}, "mean_difference": -8.33, "mean_absolute_difference_as_percent_of_the_mean_size": 3.6, "mean_absolute_difference_in_changes_between_members_as_percent_of_their_mean_size": 66.7}, "RPBE against rev-vdW-DF2": {"on_each_member's_sign": {"agree": 2, "disagree": 0}, "on_each_pair's_order": {"agree": 0, "disagree": 0, "too_close_to_tell": 1}, "mean_difference": 37.5, "mean_absolute_difference_as_percent_of_the_mean_size": 19.4, "mean_absolute_difference_in_changes_between_members_as_percent_of_their_mean_size": null}}}, {"quantity": "the width of the film's window of self-limited growth up to 400 °C, in K (25 for each temperature in it)", "methods_and_checks": ["Our own mean-field simulations of thermal ALD on one face of the film, every 25 °C from 50 to 650 °C, with rate constants from plane-wave DFT: rev-vdW-DF2's structures and vibrations, and each functional's single points. Doses are 10 Pa of the precursor for 2 s and 100 Pa of each co-reactant for 10 s. optB88-vdW is close kin to rev-vdW-DF2, and RPBE has no dispersion, which can give a molecule a false barrier to landing. The model has only the film's own surface and buries free carbon only where a quantity says so, so it can miss the decomposition that ends a real window. It assumes that by-products never return, so that an uphill cycle can run, that a dose of Si or B limits itself, and that just one layer of a compound film can react in a cycle, and mixes freely. It also assumes that H and a co-reactant's own species don't crowd the precursor's, though in DFT's layers they do. Many windows rest on that, so a note gives rev-vdW-DF2's value with shared crowding where it differs. Each cycle has its own list of steps, whose choice can change a carbon-bearing precursor's growth hundreds of times, and decide whether there is any. A full layer can jam, since a step's products need their whole size in it, which can give a false lack of growth. Growth can be very sensitive to those sizes: making one residue 7% smaller cut one cycle's a hundredfold, and giving fragments that differ only in H their own sizes, in place of one, moved some onsets by over 200 K, in several functionals alike. Growth counts as the film's where it's near its composition, the precursor doesn't go on depositing with its residues, and no one foreign solid stays favoured, with over one atom a nm² of its foreign elements on the face, through all the doses (in unlimited growth, the precursor's) of the last cycle, or of most of the last ones where they swing. One usually is after some dose, so a real film may be impure. Growth doesn't count as self-limited where a longer dose of the precursor, or of a co-reactant with Al or Zn, was found to raise the deposit steeply, to several layers. All four functionals put every checked deposition from a halide, a carbonyl or RuO4 too far uphill, by about half of its enthalpy's mean size, so a lack of growth, or etching, may be false even where they agree. This model missed our pass mark against published processes (70% of each outcome right, and temperatures within 50 K, better than guessing their median and 75% in order). So did an earlier version, whose cases guided its changes. It ran at its own doses, on flat faces, and is fitted to no case, but wasn't built blind to any. Growth counted, self-limited or not, at any temperature that the paper tried, unless one foreign solid stayed favoured. The figures are rev-vdW-DF2's. Its new cases are too few for a pass. Of 6 processes that grew the metal, it grew it in 3, but all of those are just old cases with one more dose. In 6 that grew an oxide or a nitride, it grew no metal, but nothing else either. For 7 precursors, its temperatures of decomposition were a mean 219 K from the published ones (42% of the absolute temperature; +162 K with its sign), or 120 K (23%; +40 K) if their carbon can become graphite, against 85 K for guessing their median. Many of the published ones are only upper bounds, and one is disputed. On the old cases, which are no test of the changes, it grew the metal in 19 of the 24 that did (RPBE in 4, and rev-vdW-DF2 in 2 if every adsorbate crowds every other), and wrongly in 3 of the 11 that didn't. It was off by 78 K (16%; +58 K) in 18 lowest reported temperatures of growth, against 47 K for guessing, and by 267 K (50%; +255 K) in 8 of decomposition, or 126 K (24%; +37 K) with graphite, against 86 K. Temperatures outside 50 to 650 °C count as those ends, and without graphite 9 of the 15 precursors didn't decompose below 650 °C. Most of the processes that grew the metal burn the ligands of Ru, Rh or Ir, and none confirms the model's growth from a chloride, or of a silicide or an aluminide. The model also missed our pass mark on published processes for Co, Cu, Ni, Pt, W and four nitrides, with no silicide or aluminide among them. They were listed beforehand, but the model was then changed after runs on closely related cycles, and a few weren't calculated. In rev-vdW-DF2 it grew the metal in 13 of 15 that did (7 if every adsorbate crowds every other, and 4 in RPBE), though two of those were only a Cu precursor's own decomposition. The count stayed at 13 until more of nitrogen's steps were added, which made it 14, but that came after these results had been seen, so the gain is no test. It grew the metal in just 2 of 12 more that had been set aside as poorer tests. It grew a conducting nitride in 2 of 10 that did, and only from 450 °C. Of 28 that gave an oxide, another nitride or nothing, it wrongly grew the conductor in 11 (4 with that crowding), and nothing in 14. With O₂ or O₃ as the only co-reactant, all 12 processes of Co, Cu, Ni and W really gave oxides, but it gave the metal in 7. It was off by a mean 122 K (23% of the absolute temperature; +89 K with its sign) in 11 lowest reported temperatures of growth, most of all on the nitrides, against 79 K for guessing their median. In 11 temperatures of decomposition, many only bounds and none on Cu or Ni, it was off by 264 K (51%; +264 K), or 135 K (26%; +84 K) with graphite, against 66 K. Those figures count as 650 °C the 2 that didn't grow below that, and the 7 that didn't decompose (1 with graphite)."], "members": [{"member": "CoSi(100)", "note": "At 425 °C in r²SCAN+rVV10 the deposit's ratio of Si to Co is over an eighth off 1, so some or all of it is another silicide or the metal, though it counts as CoSi. Any metal from the precursor by itself grows at this compound face's rates, though it would soon cover the face, so such growth may be false. The precursor's carbon has no sink in the model's main runs, so any that stays shuts the face, and limits the growth by assumption. A lack of deposition by the precursor alone, or a window's upper end, is therefore no sign that it's stable. In the other limit, if its carbon can also become graphite with no barrier, which may be too easy, the precursor alone first goes on depositing at 425 °C in rev-vdW-DF2. Only bare C atoms and chains become graphite, so any other fragments can jam the face, and delay that by over 100 K.", "rev-vdW-DF2": 0.0, "optB88-vdW": 0.0, "RPBE": 0.0}, {"member": "CoSi₂(110)", "note": "As the precursor lands, a ligand already lets go of much of its hold on the metal, so its binding includes that, and its first barriers aren't those of the whole molecule. Whether a search finds such a form is partly chance, and can make similar precursors' binding differ by over 2 eV. The precursor's carbon has no sink in the model's main runs, so any that stays shuts the face, and limits the growth by assumption. A lack of deposition by the precursor alone, or a window's upper end, is therefore no sign that it's stable. In the other limit, if its carbon can also become graphite with no barrier, which may be too easy, the precursor alone first goes on depositing at 450 °C in rev-vdW-DF2. Only bare C atoms and chains become graphite, so any other fragments can jam the face, and delay that by over 100 K. At 250 °C in RPBE, where no growth is given, Co starts to deposit within 200 more cycles, though perhaps not as the pure film. A functional was run so long at one temperature at most, so growth may start late at others too.", "rev-vdW-DF2": 0.0, "optB88-vdW": 0.0, "RPBE": 0.0}, {"member": "CoSi₂(111)", "note": "Any metal from the precursor by itself grows at this compound face's rates, though it would soon cover the face, so such growth may be false. The precursor's carbon has no sink in the model's main runs, so any that stays shuts the face, and limits the growth by assumption. A lack of deposition by the precursor alone, or a window's upper end, is therefore no sign that it's stable. In the other limit, if its carbon can also become graphite with no barrier, which may be too easy, the precursor alone first goes on depositing at 375 °C in rev-vdW-DF2. Only bare C atoms and chains become graphite, so any other fragments can jam the face, and delay that by over 100 K.", "rev-vdW-DF2": 0.0, "optB88-vdW": 0.0, "RPBE": 0.0}]}]}